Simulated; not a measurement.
{"property": "how strain changes a point defect's energies", "host": "crystalline InGaZnO4 with Ga and Zn ordered", "formula": "InGaZnO4", "defect": "Si on a site of Ga paired with Zn on a site of Ga", "symbol": "Si_Ga–Zn_Ga", "method": "Plane-wave PAW DFT, in a supercell of 168 sites with one k-point away from Γ, Gaussian smearing of 0.01 eV and no symmetry, at 0 K and without vibrations, dispersion or spin–orbit coupling. Each charge starts from its own lowest site, structure and spin, which a search of many sites, rebonded shapes and random moves had found in r²SCAN and HSE06, without strain and with an older build. HSE06 relaxed the atoms to 0.005 eV/Å without strain, and to 0.01 at each strain of the series. DD-r²SCAN, r²SCAN and HSEsol each moved the atoms again, without strain. Each method has its own lattice and elastic constants, and its cutoff's middle is 510 eV in HSE06, 570 eV in DD-r²SCAN, 570 eV in r²SCAN and 570 eV in HSEsol. DD-r²SCAN is a dielectric-dependent global hybrid on r²SCAN, whose 24.7% of exact exchange is the inverse of r²SCAN's optical permittivity. Each relaxed cell was searched for lower electronic states, with an open shell's net spin held. A strained one starts from the unstrained structure and magnetic order, so another form may come lower under strain. Dipoles come from the stress less the perfect supercell's, averaged over the defect's own symmetry. Charged formation energies have Kumagai and Oba's correction, with r²SCAN's static permittivity and its slope in the strain. Their dipoles take the band edge's own slope, in place of the program's estimated offset.", "known_error": "Against measurements, and as a share of their mean size, HSE06 missed the volumes of 12 dopants in Si, Ge, GaAs and diamond by 20% on average, the pressure shifts of 16 levels in Si, Ge, GaAs and InP by 19%, and the traceless dipoles of 6 defects in Si and diamond by 26%, with every clear sign right. Most of those levels' shifts are largely the band's own. No other host was checked, and so no oxide or nitride.", "definitions": "Strain and stress are positive in tension. The conventional cell's a lies along x and its b in the plane of x and y, and tensors are listed as xx, yy, zz, yz, xz and xy. The elastic dipole is minus the formation energy's slope in the strain, with the atoms' chemical potentials fixed. The relaxation volume is that energy's slope in the pressure, where 1 Å³ is 6.24 meV/GPa. It's the crystal's change of volume at a fixed number of sites. An atom's listed neighbours are only its nearest, and may leave out bonds that are over about a tenth longer. A charged defect's values depend on where its electrons go, and have the Fermi level tied to the valence band's top unless they name the conduction band. Where a strain splits either edge, dipoles and slopes take its mean, while the series takes the highest valence state and the lowest conduction one. Under biaxial strain the crystal is a film on the named plane with a free face, and under uniaxial stress a bar along the named direction with free sides, both by linear elasticity. The values hold only for the printed form and its copies under the host's symmetry. Any form on an unlike site or along an unlike bond wasn't strained, though it can lie close in energy and have slopes of the other sign.", "notes": ["All the methods share a supercell and k-point that needn't have the host's symmetry. Where an unpaired electron has nearly equal orbitals to choose from, that can pick one or turn the dipole.", "r²SCAN has no value for the charge +1, since its spin was shared out differently."], "host_crystal": {"space_group": "P2/m", "a_b_c_Å": {"HSE06": [5.751, 3.292, 8.862], "DD-r²SCAN": [5.718, 3.272, 8.774], "r²SCAN": [5.758, 3.296, 8.828], "HSEsol": [5.709, 3.269, 8.758]}, "β_in_HSE06_degrees": 103.1, "volume_per_atom_Å3": {"HSE06": 11.67, "DD-r²SCAN": 11.42, "r²SCAN": 11.65, "HSEsol": 11.37}, "bulk_modulus_GPa": {"HSE06": 171, "DD-r²SCAN": 189, "r²SCAN": 176, "HSEsol": 187}, "elastic_constants_in_HSE06_GPa": {"C11": 278, "C12": 146, "C13": 133, "C15": 8, "C22": 283, "C23": 132, "C25": -10, "C33": 206, "C35": 2, "C44": 73, "C46": -11, "C55": 71, "C66": 66}, "band_gap_eV": {"HSE06": 3.03, "DD-r²SCAN": 4.2, "r²SCAN": 1.79, "HSEsol": 3.04}, "gap_under_pressure_meV_per_GPa": {"HSE06": 23.1, "DD-r²SCAN": 23.0, "r²SCAN": 19.7, "HSEsol": 22.7}, "dipole_to_add_per_unit_charge_for_the_conduction_band_in_HSE06_eV": [6.1, 8.3, 1.0, 0.0, 0.0, 0.0]}, "states": [{"charge": 1, "net_spin_μB": 1, "structure_in_HSE06": {"point_group_within_0.04_Å": "1", "in_words": "One Si has 4 O at 1.64 to 1.67 Å, and lies 0.32 Å from a site of Ga, which in the perfect crystal has 5 neighbours at a mean 1.95 Å. One Zn has 5 O at 1.95 to 2.19 Å, and lies 0.19 Å from a site of Ga, which in the perfect crystal has 5 neighbours at a mean 1.95 Å. The host's other largest moves are O by 0.38 Å and O by 0.35 Å. The largest moments, in μB, are 0.76 on O.", "nearest_atoms_Å": ["Zn -0.04 1.59 -0.14", "Si 0.03 -1.59 0.14", "O -1.55 -1.55 -0.27", "O 0.87 -0.25 -0.30", "O 0.05 -1.56 1.81", "O 0.80 -3.01 -0.27", "O -1.93 1.74 -0.57", "O 0.06 1.74 1.85", "O 0.96 3.49 -0.29", "O 0.07 1.74 -2.31"]}, "Bader_charges_and_volumes_in_HSE06": "Si +3.29 e and 2.9 Å³; Zn +1.37 e and 10.0 Å³; the perfect host's Ga +1.99 e and 8.0 Å³; the perfect host's In +1.98 e and 11.6 Å³; the perfect host's O -1.33 e and 13.1 Å³; the perfect host's Zn +1.35 e and 9.8 Å³", "elastic_dipole_eV": {"HSE06": [-0.8, -0.4, 8.1, 0.0, 0.5, 0.0], "DD-r²SCAN": [-0.8, -0.4, 8.9, 0.0, 0.4, 0.0], "HSEsol": [-1.7, -1.5, 6.8, 0.2, 0.3, 0.0]}, "relaxation_volume_Å3": {"HSE06": 3.7, "DD-r²SCAN": 3.5, "HSEsol": 2.1}, "relaxation_volume_with_the_Fermi_level_at_the_conduction_band_Å3": {"HSE06": 7.4, "DD-r²SCAN": 7.2, "HSEsol": 5.7}, "slopes_of_the_formation_energy": {"meV_per_%_of_biaxial_strain": {"(0 0 1)": {"HSE06": 116, "DD-r²SCAN": 121, "HSEsol": 114}}, "meV_per_%_of_strain_under_uniaxial_stress": {"[1 0 0]": {"HSE06": 43, "DD-r²SCAN": 44, "HSEsol": 40}}}}, {"charge": 0, "net_spin_μB": 0, "structure_in_HSE06": {"point_group_within_0.1_Å": "1", "in_words": "One Si has 4 O at 1.63 to 1.67 Å, and lies 0.30 Å from a site of Ga, which in the perfect crystal has 5 neighbours at a mean 1.95 Å. One Zn has 5 O at 1.98 to 2.24 Å, and lies on a site of Ga, which in the perfect crystal has 5 neighbours at a mean 1.95 Å. The host's other largest moves are O by 0.36 Å and O by 0.35 Å.", "nearest_atoms_Å": ["Zn -0.01 1.64 -0.14", "Si 0.01 -1.64 0.14", "O 0.84 -0.31 -0.30", "O -1.58 -1.63 -0.25", "O 0.02 -1.63 1.82", "O 0.76 -3.08 -0.25", "O -1.94 1.66 -0.55", "O 0.95 3.39 -0.41", "O 0.01 1.65 1.88", "O 0.01 1.62 -2.38"]}, "Bader_charges_and_volumes_in_HSE06": "Si +3.29 e and 2.9 Å³; Zn +1.36 e and 10.0 Å³", "elastic_dipole_eV": {"HSE06": [-2.5, -1.8, 3.1, -0.2, 1.2, 0.0], "DD-r²SCAN": [-2.7, -2.1, 3.0, -0.2, 1.2, 0.0], "r²SCAN": [-3.0, -2.2, 2.5, -0.1, 1.2, 0.0], "HSEsol": [-3.1, -2.5, 2.4, -0.1, 1.1, 0.0]}, "relaxation_volume_Å3": {"HSE06": 0.5, "DD-r²SCAN": 0.2, "r²SCAN": -0.2, "HSEsol": -0.2}, "slopes_of_the_formation_energy": {"meV_per_%_of_biaxial_strain": {"(0 0 1)": {"HSE06": 81, "DD-r²SCAN": 84, "r²SCAN": 82, "HSEsol": 84}}, "meV_per_%_of_strain_under_uniaxial_stress": {"[1 0 0]": {"HSE06": 34, "DD-r²SCAN": 34, "r²SCAN": 34, "HSEsol": 33}}}}], "levels": [{"transition": "(+1/0)", "above_the_valence_band_eV": {"HSE06": 0.33, "DD-r²SCAN": 0.89, "HSEsol": 0.22}, "growth_of_its_distance_from_the_valence_band_meV_per_GPa": {"HSE06": -20, "DD-r²SCAN": -20, "HSEsol": -15}, "growth_of_its_distance_from_the_conduction_band_meV_per_GPa": {"HSE06": 43, "DD-r²SCAN": 43, "HSEsol": 37}}], "agreement_of_the_methods": "Each of the defect's volumes and slopes has 3 to 4 methods. Of the 8 that aren't close to zero, they agree on every sign, and their range is a median 12% of the largest size. They agree on the order of the charges' volumes.", "series_in_HSE06": {"hydrostatic_pressure": {"volume_change_%": [-1.5, 0.0, 1.5], "pressure_GPa": [2.68, 0.0, -2.45], "band_gap_eV": [3.092, 3.032, 2.974], "charge_+1": {"change_in_formation_energy_meV": [54, 0, -62], "the_same_at_the_conduction_band_meV": [113, 0, -121], "mean_distance_from_Si_to_its_4_nearest_O_Å": [1.649, 1.652, 1.655], "mean_distance_from_Zn_to_its_4_nearest_O_Å": [2.025, 2.038, 2.05]}, "charge_0": {"change_in_formation_energy_meV": [4, 0, -12], "mean_distance_from_Si_to_its_4_nearest_O_Å": [1.651, 1.653, 1.656], "mean_distance_from_Zn_to_its_4_nearest_O_Å": [2.023, 2.036, 2.049]}, "(+1/0)_above_the_valence_band_eV": [0.282, 0.332, 0.382]}, "biaxial_strain_on_(0 0 1)": {"strain_%": [-2.0, -1.0, 0.0, 1.0, 2.0], "stress_GPa": [-5.47, -2.64, 0.0, 2.47, 4.77], "volume_change_per_unit_strain": 0.71, "band_gap_eV": [3.303, 3.166, 3.032, 2.904, 2.783], "rise_of_the_valence_top_beyond_its_mean_slope_meV": [0, 0, 0, -1, -5], "charge_+1": {"change_in_formation_energy_meV": [-237, -118, 0, 110, 202], "the_same_at_the_conduction_band_meV": [33, 15, 0, -18, -47], "mean_distance_from_Si_to_its_4_nearest_O_Å": [1.644, 1.648, 1.652, 1.655, 1.657], "mean_distance_from_Zn_to_its_4_nearest_O_Å": [2.007, 2.022, 2.038, 2.054, 2.074]}, "charge_0": {"change_in_formation_energy_meV": [-177, -86, 0, 73, 122], "mean_distance_from_Si_to_its_4_nearest_O_Å": [1.646, 1.65, 1.653, 1.656, 1.657], "mean_distance_from_Zn_to_its_4_nearest_O_Å": [2.006, 2.021, 2.036, 2.054, 2.077]}, "(+1/0)_above_the_valence_band_eV": [0.392, 0.364, 0.332, 0.295, 0.251]}, "uniaxial_stress_along_[1 0 0]": {"strain_%": [-1.0, 0.0, 1.0], "stress_GPa": [-1.73, 0.0, 1.7], "volume_change_per_unit_strain": 0.24, "band_gap_eV": [3.063, 3.032, 3.002], "charge_+1": {"change_in_formation_energy_meV": [-44, 0, 42], "the_same_at_the_conduction_band_meV": [-13, 0, 11], "mean_distance_from_Si_to_its_4_nearest_O_Å": [1.65, 1.652, 1.653], "mean_distance_from_Zn_to_its_4_nearest_O_Å": [2.036, 2.038, 2.04]}, "charge_0": {"change_in_formation_energy_meV": [-35, 0, 33], "mean_distance_from_Si_to_its_4_nearest_O_Å": [1.652, 1.653, 1.655], "mean_distance_from_Zn_to_its_4_nearest_O_Å": [2.034, 2.036, 2.038]}, "(+1/0)_above_the_valence_band_eV": [0.341, 0.332, 0.323]}}, "run_times": ["HSE06 relaxation and search for lower states of the perfect supercell, in the DFT code (168 atoms): 39 s on one H100.", "HSE06 relaxation and search for lower states, in the DFT code (168 atoms): 37 s on one H200.", "HSE06 relaxations and searches for lower states under strain of the perfect supercell, in the DFT code, 3 runs (168 atoms): 62 to 110 s each on one H200.", "HSE06 relaxations and searches for lower states under strain, in the DFT code, 2 runs (168 atoms): 192 to 231 s each on one H200.", "HSE06 relaxation and search for lower states, in the DFT code (168 atoms): 32 s on one H100.", "DD-r²SCAN relaxation and search for lower states of the perfect supercell, in the DFT code (168 atoms): 48 s on one H200.", "DD-r²SCAN relaxation and search for lower states, in the DFT code (168 atoms): 58 s on one H100.", "DD-r²SCAN relaxation and search for lower states, in the DFT code (168 atoms): 41 s on one H200.", "r²SCAN relaxation and search for lower states of the perfect supercell, in the DFT code (168 atoms): 88 s on 16 vCPUs (AMD EPYC).", "r²SCAN relaxation and search for lower states, in the DFT code, 2 runs (168 atoms): 87 to 399 s each on 16 vCPUs (AMD EPYC, Intel Xeon).", "HSEsol relaxation and search for lower states of the perfect supercell, in the DFT code (168 atoms): 53 s on one H200.", "HSEsol relaxation and search for lower states, in the DFT code (168 atoms): 52 s on one H200.", "HSEsol relaxation and search for lower states, in the DFT code (168 atoms): 47 s on one H100."]}